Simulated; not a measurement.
{"material": "R-3m NaInS₂(10-14) on P-4m2 CdZnTe₂(100) [zincblende (110)]", "family": "junctions of semiconductors and insulators", "design": {"substrate": "CdZnTe2", "film": "NaInS2", "fit": 1}, "method": "One abrupt interface between two stoichiometric slabs in vacuum, at 0 K, with the film strained to the substrate. Indices are on the axes of each space group's standard setting. Each crystal was relaxed beforehand in r²SCAN+rVV10 in VASP. The learned potential PET-MAD ranked its faces and endings, and with D3 chose the arrangement, and but for magnetic metals and some other magnets set the film's thinning and inner displacements and each slab's far face, which DFT holds as they are. r²SCAN+rVV10 in our DFT code (PAW, 480 eV, dipole correction) relaxed up to 6 Å on each side of the interface, and the same atoms of each slab alone, for up to three pairs of endings. The values are those of the pair with the highest work of separation less the cost of its two cuts, which is the potential's less what the bare slabs gain in DFT. Band edges are those of the unstrained bulk crystals in HSE06, plus any spin–orbit shift from r²SCAN in VASP, lined up by the atoms' potentials in each slab's middle, and followed to the interface along any field there.", "check_against_measurements": {"summary": "The valence offsets were compared with published measurements on 103 pairs, whatever face was measured, and the conduction offsets on 40, many of them derived from measured gaps. They were 0.91 and 0.93 eV off (root mean square). Half of the valence offsets were within 0.38 eV, but 19 missed by over 1 eV, and the worst by 3.9 eV. Sorted afterwards, those with a face that is said to be made neutral by a partly filled plane, or with a warning of a field, did no better than predicting no change, and those with a gap of over 6 eV were about 1.2 eV off. The work and the dipole are unchecked. About a fifth of the library was added after this comparison: most of its magnets, ordered alloys and semimetals, every crystal of over 24 atoms, and those with Pr, Nd or a noble gas.", "properties": {"valence offset": {"bar": "missed, with a mean error in a change of 0.92 eV, against a bar of 0.35 and 1.76 for predicting no change", "least_change_taken_as_resolved": "0.95 eV"}, "conduction offset": {"bar": "missed, with a mean error in a change of 0.70 eV, against a bar of 0.35 and 1.42 for predicting no change", "least_change_taken_as_resolved": "0.95 eV"}}}, "known_limit": "Our DFT code often warns that a k-mesh, which is shifted off Γ, lacks the crystal's symmetry. For 107 bulk crystals with that warning, the HSE06 gaps were within 0.1 eV of VASP's. Its effect on the slabs is untested.", "warnings": ["Under this face, CdZnTe₂'s ordered cell has planes with unlike shares of Cd and Zn, where a random alloy's are alike. So its bare levels and the values belong to this ordering and ending, and needn't be the alloy's.", "CdZnTe₂ is a small ordered cell, which stands for a crystal whose mixed atoms are usually disordered. Its gap and band edges may differ from a random one's by a few tenths of an eV.", "Nothing tests how far the two crystals would react in time, or whether this interface could be grown. Other faces, endings or oxygen contents can give very different values."], "substrate": {"formula": "CdZnTe2", "space_group": "P-4m2", "lattice_lengths_A": [4.431, 4.431, 6.381], "face": "(100)", "cells_in_the_ending": 1, "outer_planes_before_relaxing": "CdTe, ZnTe at 2.2 Å", "on_the_relaxed_bare_face": "each element's outermost atom lies at a depth of 0.0 Å for Te, 0.7 Å for Cd and 2.3 Å for Zn", "hse06_gap_eV": 1.53, "r2scan_rvv10_gap_without_spin_orbit_coupling_eV": 1.36, "spin_orbit_coupling_included": true, "bare_ionisation_energy_eV": 5.32, "bare_electron_affinity_eV": 3.79}, "film": {"formula": "NaInS2", "space_group": "R-3m", "lattice_lengths_A": [3.808, 3.808, 19.697], "face": "(10-14)", "cells_in_the_ending": 1, "outer_planes_before_relaxing": "NaInS₂, NaInS₂ at 2.8 Å", "on_the_relaxed_bare_face": "each element's outermost atom lies at a depth of 0.0 Å for S, 0.2 Å for Na and 0.5 Å for In", "note": "The lattice lengths are the unstrained crystal's, and the bare levels the strained film's.", "hse06_gap_eV": 2.8, "r2scan_rvv10_gap_without_spin_orbit_coupling_eV": 2.29, "spin_orbit_coupling_included": true, "bare_ionisation_energy_eV": 6.12, "bare_electron_affinity_eV": 3.32}, "fit": "3 cells of NaInS₂(10-14) on 3 of CdZnTe₂(100), with [20-2-1] along [011], in 84.8 Å² and 144 atoms; the film is strained by −1.5% and −4.7% in the plane and +2.2% along its normal", "values": {"valence_offset_eV": -1.84, "conduction_offset_eV": -0.57, "work_of_separation_J_per_m2": 0.28, "shortest_distance_across_A": 2.72, "interface_dipole_eV": -1.04, "alignment": "staggered (type II), with the lower conduction edge in NaInS₂ and the higher valence edge in CdZnTe₂"}, "standard_errors": {}, "definitions": {"valence_offset_eV": "The film's valence edge less the substrate's.", "conduction_offset_eV": "The film's conduction edge less the substrate's.", "work_of_separation_J_per_m2": "The energy to part the interface into two relaxed slabs, with the film still strained.", "shortest_distance_across_A": "The shortest distance between an atom of the substrate and one of the film.", "interface_dipole_eV": "How far joining raises the film's levels against the substrate's, from where a common vacuum level puts them."}, "search": ["the learned potential PET-MAD, with D3's dispersion, relaxed 32 placings of 2 pairs of endings, and has a work of separation of 0.30 J/m² for this one", "CdZnTe₂ ends, before relaxing and in one cell of its face, in CdTe, ZnTe at 2.2 Å", "NaInS₂ ends, before relaxing and in one cell of its face, in NaInS₂, NaInS₂ at 2.8 Å", "CdZnTe₂'s indices are on its ordered cell's axes, and its (100) is the (110) face of its parent zincblende"], "other_endings": ["in the same DFT with CdZnTe₂ ending in ZnTe, CdTe at 2.2 Å, which ranks 0.07 J/m² behind: valence offset −1.88 eV, conduction offset −0.61 eV, dipole −1.18 eV and work of separation 0.21 J/m², with a bare ionisation energy of 5.42 eV for CdZnTe₂ and S–Zn nearest across (its joined cell's furthest atom, of S, moved 1.22 Å; less sure, for a rearranged joined cell)"], "bonding": "shortest distance across 2.72 Å (S–Cd, the film's atom first); contacts within 1.17 times their covalent radii and 0.7 Å of both atoms' shortest: S–Cd 2.4 per nm² at 2.72–2.77 Å, Na–Te 3.5 per nm² at 3.25–3.55 Å", "structure": {"cell_A": [[4.431, 6.381, 0.0], [-8.861, 6.381, 0.0], [0.0, 0.0, 53.76]], "symbols": "Zn Te Cd Te Zn Te Cd Te Zn Te Cd Te Zn Te Cd Te Zn Te Cd Te Zn Te Cd Te Zn Te Cd Te Zn Te Cd Te Zn Te Cd Te Zn Te Cd Te Zn Te Cd Te Zn Te Cd Te Zn Te Cd Te Zn Te Cd Te Zn Te Cd Te S Na In S S Na In S S Na In S S Na In S S Na In S S Na In S S Na In S S Na In S S Na In S S Na In S S Na In S S Na In S S Na In S S Na In S S Na In S S Na In S S Na In S S Na In S S Na In S S Na In S S Na In S", "substrate_atoms": 60, "positions_from_the_learned_potential_A": [[-2.22, 9.16, 7.41], [-4.43, 8.03, 6.62], [-4.43, 6.47, 8.96], [-2.22, 11.1, 9.13], [-2.22, 9.57, 11.29], [-4.43, 8.11, 11.29], [-4.43, 6.38, 13.5], [-2.22, 11.03, 13.5], [-2.22, 9.57, 15.72], [-4.43, 8.11, 15.72], [-4.43, 6.38, 17.93], [-2.22, 11.03, 17.93], [-2.22, 9.57, 20.15], [-4.43, 8.11, 20.15], [-4.41, 6.36, 22.34], [-2.21, 11.04, 22.33], [-2.22, 9.59, 24.56], [-4.46, 8.16, 24.5], [-4.44, 5.99, 26.18], [-2.21, 10.89, 26.79], [-6.65, 9.16, 7.41], [-0.0, 1.64, 6.62], [0.0, 0.09, 8.96], [2.21, 4.72, 9.13], [2.22, 3.19, 11.29], [0.0, 1.73, 11.29], [0.0, 0.0, 13.5], [2.22, 4.65, 13.5], [2.22, 3.19, 15.72], [0.0, 1.73, 15.72], [0.0, 0.0, 17.93], [2.22, 4.65, 17.93], [2.22, 3.19, 20.15], [0.0, 1.73, 20.15], [0.01, 0.03, 22.41], [2.21, 4.69, 22.3], [2.15, 3.26, 24.5], [-0.0, 1.71, 24.65], [-4.41, 12.61, 26.78], [2.23, 4.52, 26.74], [-2.22, 2.78, 7.41], [-0.0, 8.03, 6.62], [0.0, 6.47, 8.96], [-2.22, 4.72, 9.13], [-2.22, 3.19, 11.29], [-0.0, 8.11, 11.29], [0.0, 6.38, 13.5], [-2.22, 4.65, 13.5], [-2.22, 3.19, 15.72], [-0.0, 8.11, 15.72], [0.0, 6.38, 17.93], [-2.22, 4.65, 17.93], [-2.22, 3.19, 20.15], [-0.0, 8.11, 20.15], [0.0, 6.43, 22.42], [-2.19, 4.65, 22.35], [-2.18, 3.22, 24.6], [0.02, 8.15, 24.65], [0.08, 6.29, 26.74], [-2.16, 4.61, 26.82], [-3.48, 7.82, 47.14], [-0.8, 8.49, 46.97], [-2.96, 5.39, 46.68], [-5.49, 4.94, 46.83], [-3.02, 5.29, 44.11], [-3.32, 8.07, 44.18], [-5.56, 4.84, 44.14], [-0.68, 8.69, 44.04], [-5.56, 4.85, 41.42], [-2.9, 5.48, 41.32], [-0.69, 8.68, 41.32], [-3.2, 8.24, 41.23], [-0.68, 8.69, 38.62], [-5.41, 5.07, 38.52], [-3.19, 8.26, 38.52], [-2.75, 5.7, 38.43], [-3.18, 8.27, 35.82], [-0.53, 8.9, 35.72], [-2.74, 5.71, 35.72], [-5.26, 5.28, 35.63], [-2.74, 5.72, 33.0], [-3.08, 8.47, 32.84], [-5.24, 5.28, 32.89], [-0.41, 9.05, 32.86], [-5.32, 5.24, 30.22], [-5.69, 8.02, 30.0], [-3.47, 11.08, 30.19], [-2.91, 8.64, 29.96], [-0.52, 5.7, 47.14], [2.15, 6.37, 46.97], [-0.01, 3.27, 46.68], [-2.54, 2.81, 46.83], [-0.07, 3.17, 44.11], [-0.37, 5.94, 44.18], [-2.6, 2.71, 44.14], [2.27, 6.56, 44.04], [-2.6, 2.73, 41.42], [0.05, 3.36, 41.32], [2.27, 6.55, 41.32], [-0.24, 6.12, 41.23], [2.28, 6.56, 38.62], [-2.45, 2.94, 38.52], [-0.24, 6.13, 38.52], [0.2, 3.57, 38.43], [-0.23, 6.14, 35.82], [2.43, 6.78, 35.72], [0.21, 3.59, 35.72], [-2.3, 3.15, 35.63], [0.22, 3.54, 32.99], [-0.08, 6.29, 32.93], [-2.3, 3.18, 32.91], [2.58, 6.98, 32.81], [-2.3, 3.1, 30.31], [-2.59, 5.86, 29.94], [-0.44, 9.09, 30.27], [0.13, 6.73, 29.42], [2.43, 3.57, 47.14], [-3.76, 10.62, 46.97], [-5.92, 7.52, 46.68], [0.41, 0.68, 46.83], [-5.98, 7.42, 44.11], [2.59, 3.81, 44.18], [0.35, 0.59, 44.14], [-3.64, 10.82, 44.04], [0.35, 0.6, 41.42], [-5.85, 7.61, 41.32], [-3.64, 10.8, 41.32], [2.71, 3.99, 41.23], [-3.63, 10.82, 38.62], [0.5, 0.81, 38.52], [2.72, 4.0, 38.52], [-5.7, 7.83, 38.43], [2.72, 4.02, 35.82], [-3.48, 11.03, 35.72], [-5.7, 7.84, 35.72], [0.65, 1.03, 35.63], [-5.73, 7.82, 32.95], [2.85, 4.2, 32.99], [0.65, 1.04, 33.11], [-3.36, 11.3, 32.81], [0.44, 0.75, 29.28], [0.32, 3.72, 29.32], [2.52, 6.87, 30.22], [2.89, 4.36, 30.28]], "relaxed_positions_A": [[-2.22, 9.16, 7.41], [-4.43, 8.03, 6.62], [-4.43, 6.47, 8.96], [-2.22, 11.1, 9.13], [-2.22, 9.57, 11.29], [-4.43, 8.11, 11.29], [-4.43, 6.38, 13.5], [-2.22, 11.03, 13.5], [-2.22, 9.57, 15.72], [-4.43, 8.11, 15.72], [-4.43, 6.38, 17.93], [-2.22, 11.03, 17.93], [-2.22, 9.57, 20.15], [-4.43, 8.11, 20.15], [-4.42, 6.38, 22.35], [-2.22, 11.05, 22.34], [-2.22, 9.6, 24.56], [-4.46, 8.17, 24.52], [-4.45, 6.0, 26.19], [-2.2, 10.87, 26.83], [-6.65, 9.16, 7.41], [-0.0, 1.64, 6.62], [0.0, 0.09, 8.96], [2.21, 4.72, 9.13], [2.22, 3.19, 11.29], [0.0, 1.73, 11.29], [0.0, 0.0, 13.5], [2.22, 4.65, 13.5], [2.22, 3.19, 15.72], [0.0, 1.73, 15.72], [0.0, 0.0, 17.93], [2.22, 4.65, 17.93], [2.22, 3.19, 20.15], [0.0, 1.73, 20.15], [0.0, 0.03, 22.4], [2.21, 4.7, 22.3], [2.16, 3.28, 24.5], [0.0, 1.71, 24.66], [-4.39, 12.62, 26.78], [2.24, 4.53, 26.75], [-2.22, 2.78, 7.41], [-0.0, 8.03, 6.62], [0.0, 6.47, 8.96], [-2.22, 4.72, 9.13], [-2.22, 3.19, 11.29], [0.0, 8.11, 11.29], [0.0, 6.38, 13.5], [-2.22, 4.65, 13.5], [-2.22, 3.19, 15.72], [0.0, 8.11, 15.72], [0.0, 6.38, 17.93], [-2.22, 4.65, 17.93], [-2.22, 3.19, 20.15], [0.0, 8.11, 20.15], [-0.0, 6.43, 22.41], [-2.2, 4.66, 22.36], [-2.18, 3.23, 24.59], [0.02, 8.15, 24.64], [0.07, 6.28, 26.71], [-2.17, 4.6, 26.84], [-3.5, 7.79, 47.17], [-0.82, 8.46, 46.99], [-2.98, 5.36, 46.71], [-5.51, 4.91, 46.85], [-3.04, 5.26, 44.14], [-3.34, 8.04, 44.21], [-5.58, 4.81, 44.16], [-0.7, 8.66, 44.06], [-5.57, 4.82, 41.45], [-2.92, 5.45, 41.35], [-0.7, 8.64, 41.35], [-3.22, 8.21, 41.25], [-0.7, 8.66, 38.65], [-5.42, 5.04, 38.55], [-3.21, 8.23, 38.55], [-2.77, 5.67, 38.45], [-3.2, 8.24, 35.85], [-0.55, 8.87, 35.75], [-2.76, 5.68, 35.75], [-5.27, 5.25, 35.65], [-2.74, 5.71, 33.06], [-3.09, 8.46, 32.84], [-5.25, 5.27, 32.89], [-0.42, 9.05, 32.88], [-5.32, 5.25, 30.25], [-5.68, 8.03, 29.95], [-3.48, 11.08, 30.19], [-2.91, 8.65, 30.0], [-0.54, 5.67, 47.17], [2.13, 6.34, 46.99], [-0.03, 3.24, 46.71], [-2.56, 2.78, 46.85], [-0.09, 3.14, 44.14], [-0.39, 5.91, 44.21], [-2.62, 2.68, 44.16], [2.25, 6.53, 44.06], [-2.62, 2.69, 41.45], [0.04, 3.33, 41.35], [2.25, 6.52, 41.35], [-0.26, 6.09, 41.25], [2.26, 6.53, 38.65], [-2.47, 2.91, 38.55], [-0.26, 6.1, 38.55], [0.19, 3.54, 38.45], [-0.25, 6.11, 35.85], [2.41, 6.74, 35.75], [0.19, 3.55, 35.75], [-2.32, 3.12, 35.65], [0.22, 3.53, 33.06], [-0.09, 6.28, 32.84], [-2.31, 3.17, 32.93], [2.57, 6.97, 32.84], [-2.28, 3.11, 30.34], [-2.6, 5.86, 29.86], [-0.43, 9.11, 30.27], [0.13, 6.75, 29.44], [2.41, 3.54, 47.17], [-3.78, 10.59, 46.99], [-5.93, 7.49, 46.71], [0.39, 0.65, 46.85], [-6.0, 7.39, 44.14], [2.57, 3.78, 44.21], [0.33, 0.56, 44.16], [-3.66, 10.78, 44.06], [0.33, 0.57, 41.45], [-5.87, 7.58, 41.35], [-3.66, 10.77, 41.35], [2.69, 3.96, 41.25], [-3.65, 10.78, 38.65], [0.48, 0.78, 38.55], [2.7, 3.97, 38.55], [-5.72, 7.8, 38.45], [2.71, 3.99, 35.85], [-3.5, 11.0, 35.75], [-5.72, 7.81, 35.75], [0.63, 1.0, 35.65], [-5.73, 7.81, 33.0], [2.85, 4.18, 33.01], [0.64, 1.02, 33.12], [-3.36, 11.29, 32.83], [0.44, 0.75, 29.32], [0.31, 3.7, 29.22], [2.52, 6.87, 30.23], [2.88, 4.36, 30.3]], "largest_force_eV_per_A": 0.063}, "run_times": ["structure search with the learned potential PET-MAD and D3 (144 atoms): 201 s on 16 vCPUs (AMD EPYC).", "r²SCAN+rVV10 potentials and edges of a bulk crystal in our DFT code, 2 runs (4 atoms): 4 to 5 s each on 16 vCPUs (AMD EPYC).", "HSE06 band edges of a bulk crystal in our DFT code, 2 runs (4 atoms): 7 to 8 s each on 16 vCPUs (AMD EPYC).", "r²SCAN+rVV10 relaxation of a slab in our DFT code, 5 runs (60 to 144 atoms): 42 to 457 s each on 16 vCPUs (AMD EPYC, Intel Xeon).", "r²SCAN+rVV10 single point of a slab in our DFT code, 5 runs (60 to 144 atoms): 49 to 194 s each on 16 vCPUs (AMD EPYC, Intel Xeon)."]}